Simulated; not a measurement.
{"film": "amorphous In–Ga oxide (In:Ga = 1:5)", "defect": "one F in place of an O", "series": "F atoms in place of O in amorphous In–Ga oxide (In:Ga = 1:5), from site to site", "method": "Plane-wave PAW DFT in our DFT code, at the one k-point (¼, ¼, ¼) and at the film's own fixed lattice. r²SCAN found the structures, with the middle of a smooth cutoff at 330 eV in the searches and then at 540 eV. HSE06, DD-PBE0 and HISS are single points at those structures, at 510 eV. DD-PBE0 has 1/ε∞ = 0.298 of exact exchange, by the film's calculated ε∞, and HISS is a double range-separated hybrid. An even number of electrons was relaxed without spin, and then tested for a lower magnetic state in r²SCAN, but not in the hybrids. \"HSE06, relaxed\" is no single point, but has each structure converged again in HSE06. At each charge DFT relaxed starting structures about the site. Where a first round of those gave a form of the wanted sort, with an even number of electrons, a learned potential proposed more. The lowest form of that sort was taken, which needn't be the lowest in the cell. Where hops were searched, it then settled, step by step, into any lower minimum that it reaches with its charge kept, either over less than 0.2 eV or, if that minimum is no hop away, by a way no higher than its lowest hop. The film wasn't annealed about it. At +1 it's the ion F⁻ at the chosen O's site, or within 2.5 Å of it. At −1, r²SCAN searched for a form that traps two further electrons on metals, of which one lies within 4.2 Å of that site or of the ion. Where there is none, or the level (+1/−1) lies over the conduction edge, it's a shallow donor as far as this search shows, and any such trap is at most metastable. Its starts had the ion at or beside its site, so that form and level are for an ion that has had no time to diffuse away. Parting into a neutral vacancy and a distant ion is often lower, and is estimated apart, where both were calculated. That adds the vacancy's formation energy to that of the added ion that is its cell's lowest in r²SCAN, with no interaction or barrier. Charge 0 wasn't searched, since all three traps of one electron that we tested gave it to the band in a larger cell. A hop moves the defect by over 1.5 Å, or changes which anions are bonded to each other. It keeps its charge all the way, and in r²SCAN has a barrier back of at least 0.15 eV. Ways on which the charge leaves for a band weren't aimed at, and don't count. A move of under 2.5 Å counts only if the ion both loses a metal and gains one. Changing places with an O was hardly searched. A hop may only cross the void that it's in, and leaving that can take several times as much, so the lowest doesn't show how mobile it is. Its hops were aimed at places between the film's atoms. Most leave its own site vacant, though an O may move in. Those by way of a second vacancy, which may be far lower, weren't searched. A hop's barrier is r²SCAN's highest saddle over the start, with no zero-point energy or correction for images. Where it has several, those within 0.1 eV of that one were tested too, and some lower ones, as where its prefactor is large. Its rate adds the waiting time over any of them that lengthens the wait by a quarter or more in some method. An untested one may still be the slowest. A rate is along that one way, and counts no time in any minimum but the start. A hop's end may fall further. A single hop may be undone, so these aren't the activation energies of diffusion. Climbing-image nudged elastic bands (NEBs) ran towards the likeliest neighbouring minima. A saddle was sought at each hump, and any that converged was relaxed down both sides, until saddles, or NEBs with no hump, joined the two ends, or a few rounds had run. The lowest hops found are given, with each sort of end in turn. Rates are from harmonic transition-state theory with quantum modes and no thermal expansion, times Skodje and Truhlar's tunnelling factor for a parabolic barrier. A prefactor is one saddle's rate divided by exp(−barrier/kT), so it includes the zero-point energy, which the barrier leaves out. Every method's rate has r²SCAN's prefactor, in which any other mode within 15 cm⁻¹ of zero counts as 15. The modes are the whole cell's, at the lower cutoff. Structures and charges are r²SCAN's. A way that was still unjoined after a few rounds of NEBs was dropped, unless those put it under every joined hop, in which case more were run. In, Ga and Zn count as bonded to O, F or N within 2.65, 2.35 and 2.5 Å, and to Cl within 0.35 more. Two anions are bonded within 2.1 Å, or 2.3 with Cl. A metal's count of O leaves out an added O₂. Its bond to O is broken or made if it passes that length by 0.15 Å on both sides.", "film's_making": "The film is modelled by 8 cubic, periodic and stoichiometric cells of 180 atoms, with no surface and no hydrogen of their own. A learned potential cooled each from a melt, at 10 K/ps from 1,900 to 700 K, at no pressure. r²SCAN relaxed the cells to zero pressure, though a cube keeps a shear stress of about 1 GPa, and aged them: it put a vacancy (neutral, and +2) or a proton at each O, or a hydride beside each metal atom, relaxed, undid that and relaxed again, and kept any form that was over 0.04 eV lower with no O–O or metal–metal bond. A wider search can still find lower ones. A sputtered or ALD film isn't made so, and its structure may differ.", "known_errors": "At 14 sites of seven such defects in two compositions, r²SCAN's search was repeated with about twice the starts and paths. Two, of F and Cl in an O's place, found lower starts and hadn't ended. Of the others' 14 lowest barriers, eight stayed within 0.05 eV, and six fell, by 3 to 23%, so a lower hop is often missed. Converged again in cells four times as large, in r²SCAN at the lower cutoff, 13 barriers moved by 0.06 eV (root mean square; 4% of their mean), and one of them by about 20%. Another, which moves 26 atoms, didn't converge there. At the same structures, 94 r²SCAN barriers, none of them O₂'s, differed in VASP by 0.05 eV (root mean square; 4% of their mean), and the oxide ion's by 9%. Against the RPA at the same structures, 131 barriers of F, Cl, N₂ and the oxide ion differed by 8% in r²SCAN, 4% in HSE06, 5% in DD-PBE0 and 14% in HISS (root mean squares, over their mean of 1.3 eV). These defects' prefactors weren't tested, and nor was the harmonic approximation.", "lab_check": "We know of no measured barrier or rate that is surely this defect's, so these values are unchecked.", "cell": {"atoms": "In12 Ga60 O108", "side_Å": 12.96, "film's_density_g/cm³": 5.5}, "site": "cell 5, site 147 (Ga3), an O that was chosen at random, apart from its cell's others", "charges": [{"charge": "+1", "start": {"it_is": "a fluoride ion", "its_anions": [{"atom": "F", "its_metals_(and_how_many_O_each_has)": "Ga at 1.89 Å (4 O), Ga at 2.04 Å (4 O), Ga at 2.17 Å (4 O)", "Bader_charge_e": -0.79}]}, "search": "18 relaxations at neighbouring places, 22 NEBs and 23 saddles, some of which may be the same", "hops": [{"hop": "F moves to another place", "its_move_Å": 1.91, "its_metals": {"kept": "Ga2", "lost": "Ga", "gained": "Ga"}, "from_its_site_at_the_start_and_the_end_Å": [0.4, 1.7], "an_O_ends_within_1_Å_of_where_it_was": true, "saddles_on_the_way": 2, "at_the_highest": "a rearrangement on the way", "film's_change": {"furthest_move": "O by 2.34 Å", "move_over_0.5_Å": "2 O and 1 F", "bonds_broken": "2 Ga–O", "bonds_made": "1 In–O and 3 Ga–O"}, "saddle": {"its_unstable_mode_moves_most": "O", "its_anions": [{"atom": "F", "its_metals_(and_how_many_O_each_has)": "Ga at 2.01 Å (5 O), Ga at 2.07 Å (4 O), Ga at 2.07 Å (4 O)", "Bader_charge_e": -0.8}], "moving_O's_metals": "Ga at 1.83 Å (4 O), Ga at 1.96 Å (5 O)", "atoms_within_3.5_Å_of_the_moving_O_xyz": "O 0.00 0.00 0.00; Ga 0.60 1.26 -1.19; Ga 1.63 -0.87 0.65; F 2.33 0.16 -0.94; Ga -0.16 1.46 2.05; Ga 0.10 -2.08 -1.61; O 1.74 0.53 1.92; O 1.67 -2.26 -0.61; O -2.94 -0.26 -0.08; O 1.52 2.59 -0.19; O 0.94 -2.12 1.96; O -0.97 -1.14 -2.75; O -0.64 1.97 -2.37; O -1.09 0.20 2.97; O -1.74 2.43 1.31", "imaginary_wavenumber_cm⁻¹": 174}, "end": {"it_is": "a fluoride ion", "its_anions": [{"atom": "F", "its_metals_(and_how_many_O_each_has)": "Ga at 2.02 Å (5 O), Ga at 2.07 Å (4 O), Ga at 2.09 Å (4 O)", "Bader_charge_e": -0.8}]}, "end_over_the_start_eV": {"r²SCAN": 0.22, "HSE06": 0.31, "DD-PBE0": 0.35, "HISS": 0.46, "HSE06, relaxed": 0.31}, "barrier_eV": {"r²SCAN": 0.66, "HSE06": 0.77, "DD-PBE0": 0.82, "HISS": 0.97, "HSE06, relaxed": 0.77}, "barrier's_range_across_methods": {"eV": 0.31, "percent_of_their_mean": 38}, "zero-point_change_eV": -0.04, "rates": {"100 °C": {"prefactor_THz": 6.0, "log10_of_the_rate_per_second": {"r²SCAN": 3.8, "HSE06": 2.4, "DD-PBE0": 1.7, "HISS": -0.3, "HSE06, relaxed": 2.4}, "range_in_decades": 4.1}, "250 °C": {"prefactor_THz": 4.7, "log10_of_the_rate_per_second": {"r²SCAN": 6.3, "HSE06": 5.3, "DD-PBE0": 4.7, "HISS": 3.3, "HSE06, relaxed": 5.2}, "range_in_decades": 3.0}, "400 °C": {"prefactor_THz": 4.2, "log10_of_the_rate_per_second": {"r²SCAN": 7.6, "HSE06": 6.9, "DD-PBE0": 6.5, "HISS": 5.3, "HSE06, relaxed": 6.8}, "range_in_decades": 2.3}}}], "barriers_of_the_other_hops_that_were_found,_in_r²SCAN_at_the_lower_cutoff_eV": [1.36, 2.27, 2.55, 3.15], "notes": ["r²SCAN's search also met a minimum 1.40 eV under the start, with the defect 2.1 Å away and 3 of the atoms moved by over 0.5 Å."]}], "note_on_the_runs": "A run of rough relaxations has up to four, with the time of all and the steps of the longest.", "run_times": ["rough r²SCAN relaxations of a search, in our DFT code, 5 runs (180 atoms): 495 to 1,916 s each on 4 vCPUs (AMD EPYC, Intel Xeon).", "rough r²SCAN bands, with their saddles and descents, in our DFT code, 22 runs (180 atoms): 205 to 4,934 s each on 4 vCPUs (AMD EPYC, Intel Xeon).", "r²SCAN saddle search and single point, in our DFT code (180 atoms): 228 s on 8 vCPUs (AMD EPYC).", "single points in HSE06, DD-PBE0, HISS, with the search for lower states, in our DFT code, 2 runs (180 atoms): 42 to 57 s each on one H100.", "HSE06 saddle search and single point, in our DFT code (180 atoms): 33 s on one H100.", "r²SCAN relaxation and single point, in our DFT code (180 atoms): 358 s on 8 vCPUs (Intel Xeon).", "HSE06 relaxation and single point, in our DFT code (180 atoms): 34 s on one H100.", "the whole cell's rough r²SCAN force constants, by finite differences, in our DFT code, 2 runs (180 atoms): 229 to 233 s each on one H100."]}